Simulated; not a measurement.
{"formula": "Ac3O4Br", "space_group": "Cmcm", "property": "lattice thermal conductivity", "of": {"temperature_K": 300}, "method": {"name": "harmonic phonons by finite displacements in r²SCAN", "program": "Our DFT code for the forces and phonopy 4.13 for the interpolation, with our own scripts for the force constants and sums", "known_error": "In our tests of r²SCAN, 11 of 136 crystals with a measured structure had an imaginary mode, and in 7 crystals whose lowest mode was at 20i to 73i cm⁻¹, VASP's lay within 9 cm⁻¹ of it."}, "notes": ["The vibrations are calculated without spin–orbit coupling, which can shift them with such heavy atoms.", "The remaining notes are on the crystal's structure and ground state.", "The gap in r²SCAN is typically 20 to 30% too narrow, by our tests.", "With spin–orbit coupling a gap in r²SCAN is usually too narrow, so it needn't be nearer the real one than the gap without."], "caution": "Some of these results are doubtful; see the notes after them.", "structure": {"cell": {"a": 4.412, "b": 13.091, "c": 12.849}, "sites": [["Ac", "4c", 0, 0.3774, 0.25], ["Ac", "8f", 0, 0.3241, 0.6006], ["O", "4c", 0, 0.5619, 0.25], ["O", "4c", 0, 0.7954, 0.25], ["O", "8f", 0, 0.2659, 0.0903], ["Br", "4a", 0, 0, 0]], "relaxed_in": "r²SCAN", "starting_structure": "a guess, made by putting other elements into another crystal's structure, and relaxing or resizing it with learned potentials"}, "values": {"conductivity_W_per_m_K": null}, "ground_state": {"method": "r²SCAN", "program": "our DFT code", "energy_above_hull_meV_per_atom": 11, "magnetic_order": "none"}, "notes_on_the_results": {"notes": ["No conductivity was calculated, since the Boltzmann equation needs every phonon to be real.", "There are imaginary modes at 1 of the 6 wavevectors that were calculated. The lowest calculated mode is 9i cm⁻¹ at Γ. It has 73% of its kinetic energy on Br and 25% on Ac. Br moves furthest. So the crystal would probably distort at 0 K, unless zero-point motion prevents it. Heat can make such a structure stable, which harmonic phonons can't show."]}, "run_times": {"this_property": ["Our DFT code, r²SCAN single point, 19 runs (16 atoms, 48 k-points): 33 s to 2.7 min each on 4 vCPUs (Intel Xeon), summing to 34 min.", "Our DFT code, r²SCAN single point, 53 runs (32 atoms, 24 k-points): 29 s to 1.9 min each on 16 vCPUs, summing to 47 min.", "Our DFT code, r²SCAN DFPT permittivity and Born charges with their ground state (16 atoms, 24 k-points, 96-point k-mesh for the field's response in a reduced basis): 4.0 min on 16 vCPUs (Intel Xeon).", "phonopy, phonon spectrum and thermal properties from given force constants (16 atoms): 4 s on 4 vCPUs (AMD EPYC).", "phonopy, phonon density of states from given force constants (16 atoms): 2 s on 4 vCPUs (AMD EPYC).", "Together these used 16 vCPU-hours."]}}